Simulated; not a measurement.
{"series": "Clusters of 3 atoms on bare α-MoO₃(010)", "what_changes": "the metal", "about": "These values are gathered from the members' own records, and the series may have further members that aren't given here. A pair of members is compared in the methods that have both. The methods disagree on it if two put it in opposite orders, each by more than any stated margin, and it's otherwise too close to tell if one is within that margin. Signs are counted likewise. A percentage is null where the mean size is within the margin. Agreement between methods doesn't show that they're right.", "quantities": [{"quantity": "heaped less flat, for the whole cluster (positive if flat is lower), in eV", "methods_and_checks": ["Slab DFT in our DFT code, on the lowest flat and heaped clusters that a search with learned potentials and DFT found. Each semilocal method relaxed those, and any hybrid's or VASP's values are single points. A positive binding is a gain. One that breaks or much stretches a bond of the slab counts as reacted, and is used only where no other was found, or where most clusters react. A cluster is heaped if an atom sits on top of others, or stands over 1.2 Å above one and clearly further from the slab, so an upright one counts. Any other is called flat, and can be tilted, puckered or even three-dimensional. Either may be a saddle. This method missed our own marks against measurements. In r²SCAN+rVV10, dimers' binding on metals had a median error of 47% (0.09 eV; always guessing the measured median gives 34%), too strong in 6 of 14, with the right sign in 10 of 11 changes over 0.1 eV. Lone atoms' binding, nearly all on metals, had a median error of 26% (0.53 eV; always guessing the measured median gives 15%), too strong in 21 of 26, with the right sign in 48 of 62 changes over 0.1 eV. Whether the flat cluster of six is the lower gave the observed wetting in 50 of 59 pairs, and wrongly said 'wets' in 9 and 'does not wet' in 0, while guessing that metals alone are wetted gets 50. No nitride, silica or passivated face was among these. The search can miss a form's lowest cluster, and the slab, its mesh or a sheet's cell can be too small. A search of twice the effort from another seed, on 25 random pairs whose surface mostly stays intact, ended over 0.1 eV lower for 8 of 129 structures and as much higher for 1 (by at most 1.2 eV, or 11% of that one's binding against free atoms). It found 6 forms that the first hadn't, and missed 3. With a denser mesh (and a metal one layer thicker) or a wider sheet, the binding per atom of 12 clusters of four against free atoms moved by at most 0.09 eV (2%). Heaped less flat moved by at most 0.11 eV (10% of its mean size), but for one case whose new search missed the lowest heap, by 2.0 eV."], "members": [{"member": "Co", "note": "Its heaped form reaches 2.2 Å deeper than the flat one, into the surface or a hollow of it, and so isn't a mound on top. In PBEsol and rev-vdW-DF2 a structure is from another search. Its own record lists doubts.", "r²SCAN+rVV10": -0.01, "PBEsol": 0.08, "rev-vdW-DF2": 0.15}, {"member": "Cu", "note": "Its own record lists doubts.", "r²SCAN+rVV10": 0.5, "PBEsol": 0.25, "rev-vdW-DF2": 0.14}, {"member": "Ir", "note": "Its own record lists doubts.", "r²SCAN+rVV10": 0.88, "PBEsol": 1.12, "rev-vdW-DF2": 1.13}, {"member": "Mo", "note": "Its heaped form reaches 2.0 Å deeper than the flat one, into the surface or a hollow of it, and so isn't a mound on top. Its own record lists doubts.", "r²SCAN+rVV10": -0.32, "PBEsol": -0.32, "rev-vdW-DF2": 0.01}, {"member": "Rh", "note": "Its heaped form reaches 2.0 Å deeper than the flat one, into the surface or a hollow of it, and so isn't a mound on top. Its own record lists doubts.", "r²SCAN+rVV10": 0.22, "PBEsol": 0.08, "rev-vdW-DF2": 0.23}, {"member": "Ru", "note": "Its heaped form reaches 1.8 Å deeper than the flat one, into the surface or a hollow of it, and so isn't a mound on top. Its own record lists doubts.", "r²SCAN+rVV10": 0.84, "PBEsol": 0.59, "rev-vdW-DF2": 0.65}, {"member": "W", "note": "Its flat form's atoms differ in height by 1.7 Å, so that form isn't a level layer. A reacted structure lies 0.5 eV lower in r²SCAN+rVV10. Its own record lists doubts.", "r²SCAN+rVV10": -0.37, "PBEsol": -0.47, "rev-vdW-DF2": -0.67}], "agreement": {"margin": 0.05, "all methods": {"on_each_member's_sign": {"agree": 5, "disagree": 0, "too_close_to_tell": 2}, "on_each_pair's_order": {"agree": 16, "disagree": 1, "too_close_to_tell": 4}}, "PBEsol against r²SCAN+rVV10": {"on_each_member's_sign": {"agree": 6, "disagree": 0, "too_close_to_tell": 1}, "on_each_pair's_order": {"agree": 18, "disagree": 0, "too_close_to_tell": 3}, "mean_difference": -0.0586, "mean_absolute_difference_as_percent_of_the_mean_size": 34.1, "mean_absolute_difference_in_changes_between_members_as_percent_of_their_mean_size": 34.8}, "rev-vdW-DF2 against r²SCAN+rVV10": {"on_each_member's_sign": {"agree": 5, "disagree": 0, "too_close_to_tell": 2}, "on_each_pair's_order": {"agree": 17, "disagree": 1, "too_close_to_tell": 3}, "mean_difference": -0.0143, "mean_absolute_difference_as_percent_of_the_mean_size": 51.0, "mean_absolute_difference_in_changes_between_members_as_percent_of_their_mean_size": 53.5}}}, {"quantity": "binding per atom, against lone adatoms, in eV", "methods_and_checks": ["Slab DFT in our DFT code, on the lowest flat and heaped clusters that a search with learned potentials and DFT found. Each semilocal method relaxed those, and any hybrid's or VASP's values are single points. A positive binding is a gain. One that breaks or much stretches a bond of the slab counts as reacted, and is used only where no other was found, or where most clusters react. A cluster is heaped if an atom sits on top of others, or stands over 1.2 Å above one and clearly further from the slab, so an upright one counts. Any other is called flat, and can be tilted, puckered or even three-dimensional. Either may be a saddle. This method missed our own marks against measurements. In r²SCAN+rVV10, dimers' binding on metals had a median error of 47% (0.09 eV; always guessing the measured median gives 34%), too strong in 6 of 14, with the right sign in 10 of 11 changes over 0.1 eV. Lone atoms' binding, nearly all on metals, had a median error of 26% (0.53 eV; always guessing the measured median gives 15%), too strong in 21 of 26, with the right sign in 48 of 62 changes over 0.1 eV. Whether the flat cluster of six is the lower gave the observed wetting in 50 of 59 pairs, and wrongly said 'wets' in 9 and 'does not wet' in 0, while guessing that metals alone are wetted gets 50. No nitride, silica or passivated face was among these. The search can miss a form's lowest cluster, and the slab, its mesh or a sheet's cell can be too small. A search of twice the effort from another seed, on 25 random pairs whose surface mostly stays intact, ended over 0.1 eV lower for 8 of 129 structures and as much higher for 1 (by at most 1.2 eV, or 11% of that one's binding against free atoms). It found 6 forms that the first hadn't, and missed 3. With a denser mesh (and a metal one layer thicker) or a wider sheet, the binding per atom of 12 clusters of four against free atoms moved by at most 0.09 eV (2%). Heaped less flat moved by at most 0.11 eV (10% of its mean size), but for one case whose new search missed the lowest heap, by 2.0 eV."], "members": [{"member": "Co", "note": "In r²SCAN+rVV10 the lone adatom has sunk into the surface, while 2 of the 3 atoms of the cluster that the energies use lie over 1.5 Å higher. So its bindings against lone adatoms include the cost of bringing those up, and don't say how atoms bind when they meet on top of the surface. Its heaped form reaches 2.2 Å deeper than the flat one, into the surface or a hollow of it, and so isn't a mound on top. In PBEsol and rev-vdW-DF2 a structure is from another search. Its own record lists doubts.", "r²SCAN+rVV10": -0.6, "PBEsol": -0.5, "rev-vdW-DF2": -0.48}, {"member": "Cu", "note": "Its own record lists doubts.", "r²SCAN+rVV10": 0.03, "PBEsol": -0.04, "rev-vdW-DF2": -0.1}, {"member": "Ir", "note": "Its own record lists doubts.", "r²SCAN+rVV10": 0.43, "PBEsol": 0.51, "rev-vdW-DF2": 0.47}, {"member": "Mo", "note": "Its heaped form reaches 2.0 Å deeper than the flat one, into the surface or a hollow of it, and so isn't a mound on top. Its own record lists doubts.", "r²SCAN+rVV10": 0.27, "PBEsol": 0.47, "rev-vdW-DF2": 0.38}, {"member": "Rh", "note": "Its heaped form reaches 2.0 Å deeper than the flat one, into the surface or a hollow of it, and so isn't a mound on top. Its own record lists doubts.", "r²SCAN+rVV10": 0.25, "PBEsol": 0.41, "rev-vdW-DF2": 0.36}, {"member": "Ru", "note": "Its heaped form reaches 1.8 Å deeper than the flat one, into the surface or a hollow of it, and so isn't a mound on top. Its own record lists doubts.", "r²SCAN+rVV10": 0.67, "PBEsol": 0.81, "rev-vdW-DF2": 0.77}, {"member": "W", "note": "Its flat form's atoms differ in height by 1.7 Å, so that form isn't a level layer. A reacted structure lies 0.5 eV lower in r²SCAN+rVV10. Its own record lists doubts.", "r²SCAN+rVV10": -0.35}], "agreement": {"margin": 0.04, "all methods": {"on_each_member's_sign": {"agree": 5, "disagree": 0, "too_close_to_tell": 1}, "on_each_pair's_order": {"agree": 13, "disagree": 0, "too_close_to_tell": 2}}, "PBEsol against r²SCAN+rVV10": {"on_each_member's_sign": {"agree": 5, "disagree": 0, "too_close_to_tell": 1}, "on_each_pair's_order": {"agree": 13, "disagree": 0, "too_close_to_tell": 2}, "mean_difference": 0.102, "mean_absolute_difference_as_percent_of_the_mean_size": 33.3, "mean_absolute_difference_in_changes_between_members_as_percent_of_their_mean_size": 21.5}, "rev-vdW-DF2 against r²SCAN+rVV10": {"on_each_member's_sign": {"agree": 5, "disagree": 0, "too_close_to_tell": 1}, "on_each_pair's_order": {"agree": 14, "disagree": 0, "too_close_to_tell": 1}, "mean_difference": 0.0583, "mean_absolute_difference_as_percent_of_the_mean_size": 27.1, "mean_absolute_difference_in_changes_between_members_as_percent_of_their_mean_size": 19.4}}}, {"quantity": "energy per atom over the bulk metal, in eV", "methods_and_checks": ["Slab DFT in our DFT code, on the lowest flat and heaped clusters that a search with learned potentials and DFT found. Each semilocal method relaxed those, and any hybrid's or VASP's values are single points. A positive binding is a gain. One that breaks or much stretches a bond of the slab counts as reacted, and is used only where no other was found, or where most clusters react. A cluster is heaped if an atom sits on top of others, or stands over 1.2 Å above one and clearly further from the slab, so an upright one counts. Any other is called flat, and can be tilted, puckered or even three-dimensional. Either may be a saddle. This method missed our own marks against measurements. In r²SCAN+rVV10, dimers' binding on metals had a median error of 47% (0.09 eV; always guessing the measured median gives 34%), too strong in 6 of 14, with the right sign in 10 of 11 changes over 0.1 eV. Lone atoms' binding, nearly all on metals, had a median error of 26% (0.53 eV; always guessing the measured median gives 15%), too strong in 21 of 26, with the right sign in 48 of 62 changes over 0.1 eV. Whether the flat cluster of six is the lower gave the observed wetting in 50 of 59 pairs, and wrongly said 'wets' in 9 and 'does not wet' in 0, while guessing that metals alone are wetted gets 50. No nitride, silica or passivated face was among these. The search can miss a form's lowest cluster, and the slab, its mesh or a sheet's cell can be too small. A search of twice the effort from another seed, on 25 random pairs whose surface mostly stays intact, ended over 0.1 eV lower for 8 of 129 structures and as much higher for 1 (by at most 1.2 eV, or 11% of that one's binding against free atoms). It found 6 forms that the first hadn't, and missed 3. With a denser mesh (and a metal one layer thicker) or a wider sheet, the binding per atom of 12 clusters of four against free atoms moved by at most 0.09 eV (2%). Heaped less flat moved by at most 0.11 eV (10% of its mean size), but for one case whose new search missed the lowest heap, by 2.0 eV."], "members": [{"member": "Co", "note": "Its heaped form reaches 2.2 Å deeper than the flat one, into the surface or a hollow of it, and so isn't a mound on top. In PBEsol and rev-vdW-DF2 a structure is from another search. Its own record lists doubts.", "r²SCAN+rVV10": 1.01, "PBEsol": 1.19, "rev-vdW-DF2": 1.16}, {"member": "Cu", "note": "Its own record lists doubts.", "r²SCAN+rVV10": 1.07, "PBEsol": 1.12, "rev-vdW-DF2": 0.99}, {"member": "Ir", "note": "Its own record lists doubts.", "r²SCAN+rVV10": 2.85, "PBEsol": 2.78, "rev-vdW-DF2": 2.69}, {"member": "Mo", "note": "Its heaped form reaches 2.0 Å deeper than the flat one, into the surface or a hollow of it, and so isn't a mound on top. Its own record lists doubts.", "r²SCAN+rVV10": 0.9, "PBEsol": 0.8, "rev-vdW-DF2": 0.95}, {"member": "Rh", "note": "Its heaped form reaches 2.0 Å deeper than the flat one, into the surface or a hollow of it, and so isn't a mound on top. Its own record lists doubts.", "r²SCAN+rVV10": 2.05, "PBEsol": 2.04, "rev-vdW-DF2": 1.99}, {"member": "Ru", "note": "Its heaped form reaches 1.8 Å deeper than the flat one, into the surface or a hollow of it, and so isn't a mound on top. Its own record lists doubts.", "r²SCAN+rVV10": 2.21, "PBEsol": 2.19, "rev-vdW-DF2": 2.19}, {"member": "W", "note": "Its flat form's atoms differ in height by 1.7 Å, so that form isn't a level layer. A reacted structure lies 0.5 eV lower in r²SCAN+rVV10. Its own record lists doubts.", "r²SCAN+rVV10": 1.56, "PBEsol": 1.32, "rev-vdW-DF2": 1.35}], "agreement": {"margin": 0.04, "all methods": {"on_each_member's_sign": {"agree": 7, "disagree": 0}, "on_each_pair's_order": {"agree": 19, "disagree": 1, "too_close_to_tell": 1}}, "PBEsol against r²SCAN+rVV10": {"on_each_member's_sign": {"agree": 7, "disagree": 0}, "on_each_pair's_order": {"agree": 20, "disagree": 1}, "mean_difference": -0.03, "mean_absolute_difference_as_percent_of_the_mean_size": 5.8, "mean_absolute_difference_in_changes_between_members_as_percent_of_their_mean_size": 17.6}, "rev-vdW-DF2 against r²SCAN+rVV10": {"on_each_member's_sign": {"agree": 7, "disagree": 0}, "on_each_pair's_order": {"agree": 19, "disagree": 1, "too_close_to_tell": 1}, "mean_difference": -0.0471, "mean_absolute_difference_as_percent_of_the_mean_size": 6.3, "mean_absolute_difference_in_changes_between_members_as_percent_of_their_mean_size": 16.9}}}]}